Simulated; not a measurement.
{"material": "amorphous Si₄₉La₄₂Ti₉ oxynitride with 36% N", "family": "silicate, aluminate and oxynitride glasses", "design": {"Al": 0, "Mg": 0, "Sr": 0, "La": 42, "Y": 0, "Sc": 0, "Ta": 0, "Ti": 9, "nitrogen": 36}, "nominal_atomic_percent": {"Si": 19.47, "La": 16.69, "Ti": 3.58, "O": 38.57, "N": 21.7}, "method": "One small cell of this glass, which a learned potential quenched from the melt. r²SCAN in the DFT code relaxed the atoms without spin, in a cell whose volume the potential had set, and HSE06 was run on the result. A gap lies between a cell's highest filled and lowest empty levels at Γ, so tail and defect states count. The formation energy is from the elements' crystals and O₂ and N₂ molecules, with no correction. The quench is many orders of magnitude faster than any real melt's, and the glass has no hydrogen or pores, so a deposited film may be denser or lighter. This composition may crystallise, unmix or lose nitrogen when it is really melted.", "check_against_measurements": "None of these values has been checked against measurements.", "atoms_in_the_cell": {"La": 13, "N": 17, "O": 30, "Si": 15, "Ti": 3}, "shows_crystalline_order": false, "formation_energy_ev_per_atom": -2.605, "r2scan_gap_ev": 2.64, "hse06_gap_ev": 3.696, "relaxation": {"converged": true, "steps": 7, "energy_change_ev": -0.182, "largest_force_left_ev_per_angstrom": 0.058}, "structure_from_the_learned_potential": {"cubic_cell_side_angstrom": 10.344, "positions_angstrom": {"La": [[9.774, 4.743, 9.181], [4.377, 6.307, 4.631], [4.526, 5.614, 0.781], [8.589, 3.74, 5.17], [3.676, 10.303, 5.83], [6.225, 9.333, 1.44], [9.539, 2.095, 1.655], [9.65, 9.018, 9.917], [0.309, 7.862, 6.22], [5.449, 2.459, 3.123], [3.702, 0.545, 9.534], [0.492, 1.388, 6.962], [0.383, 6.035, 2.576]], "N": [[1.624, 5.305, 0.271], [6.681, 6.674, 1.382], [7.103, 1.018, 7.77], [0.072, 3.818, 7.179], [3.1, 4.789, 7.196], [7.287, 8.823, 6.367], [5.067, 4.402, 9.147], [2.973, 1.75, 3.762], [2.22, 9.569, 2.748], [9.844, 0.218, 3.023], [6.807, 6.949, 4.246], [6.835, 3.717, 6.955], [7.523, 5.673, 9.038], [7.867, 2.174, 3.324], [8.756, 0.932, 5.608], [7.243, 8.346, 9.566], [7.185, 9.754, 3.645]], "O": [[3.688, 3.596, 1.435], [4.47, 0.571, 1.97], [2.948, 6.886, 2.65], [2.626, 7.278, 6.397], [2.777, 2.886, 9.197], [1.543, 7.969, 0.644], [2.296, 0.257, 7.715], [7.506, 3.07, 9.516], [4.575, 2.247, 7.604], [5.744, 4.879, 3.06], [5.615, 1.622, 5.405], [4.854, 9.42, 7.977], [1.193, 9.904, 5.234], [0.293, 2.917, 10.193], [5.069, 6.775, 7.216], [4.078, 8.496, 0.904], [8.523, 0.724, 10.239], [0.576, 7.12, 8.674], [8.492, 5.162, 3.028], [1.096, 3.533, 2.462], [0.855, 2.892, 4.978], [2.104, 1.315, 1.057], [5.961, 0.95, 10.251], [0.246, 5.694, 5.224], [0.273, 8.014, 3.771], [9.199, 6.857, 0.491], [9.44, 9.776, 7.687], [4.952, 8.666, 4.817], [2.694, 4.483, 4.348], [3.169, 6.905, 9.07]], "Si": [[8.372, 0.618, 3.95], [2.759, 8.266, 1.804], [6.103, 2.178, 6.852], [6.64, 8.561, 4.734], [6.662, 4.299, 8.589], [1.702, 6.769, 9.808], [2.902, 0.766, 2.386], [3.494, 6.442, 7.52], [7.046, 5.961, 2.913], [7.606, 6.796, 10.296], [3.874, 3.649, 8.254], [1.997, 3.103, 3.795], [7.269, 1.424, 9.434], [0.722, 9.593, 3.659], [8.084, 10.289, 6.809]], "Ti": [[1.351, 4.493, 6.071], [2.048, 3.41, 0.578], [6.175, 8.232, 7.915]]}}, "structure_relaxed_by_dft": {"cubic_cell_side_angstrom": 10.344, "positions_angstrom": {"La": [[9.816, 4.779, 9.169], [4.419, 6.288, 4.643], [4.516, 5.613, 0.811], [8.577, 3.768, 5.178], [3.683, 10.295, 5.815], [6.234, 9.329, 1.447], [9.49, 2.141, 1.658], [9.648, 9.01, 9.893], [0.319, 7.879, 6.195], [5.424, 2.454, 3.147], [3.709, 0.563, 9.531], [0.475, 1.397, 6.946], [0.361, 6.049, 2.611]], "N": [[1.684, 5.308, 0.226], [6.693, 6.689, 1.37], [7.095, 1.005, 7.781], [0.077, 3.854, 7.132], [3.083, 4.762, 7.256], [7.256, 8.832, 6.358], [5.089, 4.382, 9.177], [2.943, 1.732, 3.738], [2.198, 9.57, 2.729], [9.859, 0.297, 3.056], [6.778, 6.936, 4.238], [6.809, 3.692, 6.955], [7.56, 5.645, 9.029], [7.835, 2.201, 3.369], [8.752, 0.926, 5.615], [7.238, 8.331, 9.536], [7.218, 9.743, 3.639]], "O": [[3.665, 3.603, 1.474], [4.459, 0.562, 1.965], [2.885, 6.874, 2.68], [2.6, 7.195, 6.391], [2.793, 2.862, 9.238], [1.566, 7.98, 0.616], [2.277, 0.247, 7.718], [7.524, 3.045, 9.526], [4.558, 2.226, 7.617], [5.781, 4.859, 3.043], [5.605, 1.572, 5.433], [4.87, 9.426, 7.953], [1.193, 9.908, 5.227], [0.288, 2.983, 10.223], [5.067, 6.77, 7.206], [4.092, 8.444, 0.957], [8.536, 0.704, 10.227], [0.612, 7.137, 8.652], [8.508, 5.165, 2.974], [1.086, 3.55, 2.492], [0.882, 2.909, 5.009], [2.095, 1.318, 1.034], [5.963, 0.97, 10.266], [0.222, 5.722, 5.161], [0.203, 8.065, 3.762], [9.203, 6.861, 0.465], [9.429, 9.755, 7.678], [4.955, 8.661, 4.803], [2.748, 4.435, 4.4], [3.211, 6.951, 9.059]], "Si": [[8.364, 0.639, 3.96], [2.754, 8.249, 1.824], [6.087, 2.152, 6.867], [6.644, 8.565, 4.719], [6.68, 4.277, 8.604], [1.744, 6.787, 9.783], [2.889, 0.765, 2.361], [3.5, 6.405, 7.524], [7.059, 5.963, 2.889], [7.605, 6.79, 10.271], [3.885, 3.637, 8.292], [2.005, 3.108, 3.806], [7.275, 1.402, 9.439], [0.71, 9.625, 3.648], [8.07, 10.29, 6.811]], "Ti": [[1.357, 4.549, 6.064], [2.035, 3.419, 0.589], [6.162, 8.226, 7.886]]}}, "run_times": ["a learned potential's quench at 7 K/ps in LAMMPS, 4 melts to a run, 4 runs (398 to 400 atoms): 3,505 to 3,554 s each on 4 vCPUs (AMD EPYC).", "a learned potential's quench of 6 small cells in LAMMPS (78 atoms): 197 s on 4 vCPUs (AMD EPYC).", "r²SCAN relaxation, 6 runs (78 atoms): 33 to 71 s each on 16 vCPUs (AMD EPYC, Intel Xeon).", "r²SCAN single point, 6 runs (78 atoms): 9 to 15 s each on 16 vCPUs (AMD EPYC, Intel Xeon).", "HSE06 single point, 6 runs (78 atoms): 15 to 36 s each on 16 vCPUs (AMD EPYC, Intel Xeon)."]}